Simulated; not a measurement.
{"formula": "CrPt2Al4", "space_group": "R-3m", "property": "magnetic ground state among collinear orders", "method": {"name": "r²SCAN", "program": "dft", "known_error": "On metals of V to Ni other than oxides and halides in our tests, it told rightly whether a magnet has a net moment or is an antiferromagnet in 82 of 96, made strong magnets' net moments 14% too large on average, and gave moments to 13 of 22 that have no magnetic order. Its competing phases and elements may have used any of our builds. Put on one zero, their energies agreed within 0.13 meV per atom in nine of ten, but about one magnetic run in fifty ended in another state."}, "notes": ["The moments are spins alone, and a site's is that within a sphere whose radius is about 0.4 of its atom's shortest bond.", "The values with spin–orbit coupling rest on a further run, with no atom moved and the spins started along c. All the others leave it out.", "Plain r²SCAN's moments in the antiferromagnetic metals that we tested were about right where the measured ones are large, but 1 to 2 μB too high where those are about 2 μB or less. Plain r²SCAN also gives moments, small or large, to many metals that have no magnetic order."], "caution": "Some of these results are doubtful; see the notes after them.", "values": {"magnetic_order": "antiferromagnetic", "kind_of_order_is_decided_in_this_method": true, "net_moment_μB_per_formula_unit": 0.0, "site_moments_μB": {"Cr": [3.14, -3.14], "Pt": [0.04, -0.04]}, "with_spin_orbit": {"sizes_of_spin_moments_μB": {"Cr": 3.12}}, "without_it_on_the_same_k_points": {"sizes_of_spin_moments_μB": {"Cr": 3.12}}, "list_of_orders": [{"order": "the ground state's order (spins opposed in none of the Cr–Cr pairs at 4.25 Å, all at 7.26 Å and none at 7.37 Å)", "energy_meV_per_magnetic_atom": -30}, {"order": "parallel spins", "energy_meV_per_magnetic_atom": 0}, {"order": "spins opposed in 2/3 of the Cr–Cr pairs at 4.25 Å, 2/3 at 7.26 Å and 1/3 at 7.37 Å", "energy_meV_per_magnetic_atom": 158}, {"order": "spins opposed in 2/3 of the Cr–Cr pairs at 4.25 Å, 1/3 at 7.26 Å and 2/3 at 7.37 Å", "energy_meV_per_magnetic_atom": 195}]}, "structure": {"cell": {"a": 4.253, "c": 20.526}, "sites": [["Cr", "3a", 0, 0, 0], ["Pt", "6c", 0, 0, 0.2536], ["Al", "6c", 0, 0, 0.1304], ["Al", "6c", 0, 0, 0.3844]], "relaxed_in": "r²SCAN", "starting_structure": "a guess, made by putting other elements into another crystal's structure, and relaxing or resizing it with learned potentials"}, "ground_state": {"method": "r²SCAN", "program": "dft", "energy_above_hull_meV_per_atom": 0}, "notes_on_the_results": {"notes": ["By their coarse meshes of k-points, the list's energies can be several meV off.", "Spins are parallel out to 4.25 Å, and opposed in all of the Cr–Cr pairs at 7.27 Å and in none at 7.37 Å. The spins form alternating (001) layers, 6.8 Å apart.", "This is the lowest state found from five collinear starts. The list's distances and energies, per Cr, are from rougher runs with fewer k-points, on the structure relaxed from parallel spins. With the two compared states relaxed and with the full k-points, this state lies 28 meV per Cr below parallel spins. The list leaves out further states, from +215 up."]}}